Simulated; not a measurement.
{"formula": "TlAsP2Se6", "space_group": "P2_1", "property": "orbital make-up of the electronic states", "method": {"name": "r²SCAN+rVV10, with Löwdin's projections of the states", "program": "our DFT code", "known_error": "In our tests on 61 crystals, our DFT code and VASP agreed within 0.05 eV on a centre and 1 point on a share nine times in ten, but another choice of orbitals often changes a share by 10 to 60% of itself, and typically moves a centre by 0.1 eV, or by 0.3 for an early metal's d and 0.7 for a metal's p."}, "notes": ["Our DFT code projects the states on free atoms' orbitals, made orthogonal by Löwdin's method, and our own script averages over energy, so counts and shares are approximate.", "A shell's centre is the mean energy of the middle 80% of its filled states, over all its element's atoms, and its marks are the means around their 10% and 90% points. Its count includes its share of the bonds, so a formally empty shell has one too.", "Energies are from the valence-band top, and states are counted down to −17 eV. A shell may have gaps between its marks, so its centre is a mean and needn't be a level. Weight in a distant band can pull a mark far out, and the centre too.", "The shares of the highest filled and the lowest empty state are means over any states that are degenerate with them. Those within 0.3 eV can differ, since a flatter band nearby can outweigh that state.", "The rest of the states lies in shells that aren't named, such as most elements' outer s, or in no orbital, as between the atoms.", "These states are calculated without spin–orbit coupling, which would split Se 4p and Tl 6p.", "The remaining notes are on the crystal's structure and ground state.", "The gap in r²SCAN+rVV10 is typically 20 to 30% too narrow, by our tests."], "structure": {"cell": {"a": 6.77, "b": 7.935, "c": 9.944, "beta": 90.84}, "sites": [["Tl", "2a", 0.1769, 0, 0.0023], ["As", "2a", 0.35, 0.6834, 0.4864], ["P", "2a", 0.1916, 0.2979, 0.3238], ["P", "2a", 0.3, 0.5083, 0.1916], ["Se", "2a", 0.0792, 0.701, 0.762], ["Se", "2a", 0.0872, 0.7064, 0.2244], ["Se", "2a", 0.1519, 0.427, 0.5247], ["Se", "2a", 0.3437, 0.4102, -0.0046], ["Se", "2a", 0.4144, 0.0906, 0.3308], ["Se", "2a", 0.4276, 0.0747, 0.6879]], "relaxed_in": "r²SCAN+rVV10", "starting_structure": "a guess, made by putting other elements into another crystal's structure, and relaxing or resizing it with learned potentials"}, "values": {"filled_shells": {"Tl 6s": {"electrons_per_atom": 1.9, "centre_eV": -4.05, "lower_mark_eV": -5.7, "upper_mark_eV": -0.4}, "Tl 6p": {"electrons_per_atom": 1.0, "centre_eV": null, "lower_mark_eV": null, "upper_mark_eV": -1.0}, "As 4s": {"electrons_per_atom": 1.9, "centre_eV": -10.49, "lower_mark_eV": -14.8, "upper_mark_eV": -3.2}, "As 4p": {"electrons_per_atom": 2.8, "centre_eV": null, "lower_mark_eV": null, "upper_mark_eV": -1.8}, "P 3p": {"electrons_per_atom": 3.0, "centre_eV": null, "lower_mark_eV": null, "upper_mark_eV": -2.6}, "Se 4p": {"electrons_per_atom": 4.3, "centre_eV": -2.54, "lower_mark_eV": -6.5, "upper_mark_eV": -0.6}}, "shares_within_0.3_eV_of_the_valence_band_top_percent": {"Se 4p": 77, "Tl 6s": 14, "P 3p": 2, "As 4p": 1, "Tl 6p": 1, "the rest": 4}, "shares_within_0.3_eV_of_the_conduction_band_bottom_percent": {"Se 4p": 39, "As 4p": 27, "P 3p": 10, "Tl 6p": 7, "As 4s": 1, "the rest": 16}, "shares_of_the_highest_filled_state_percent": {"Se 4p": 71, "Tl 6s": 23, "P 3p": 2, "Tl 6p": 1, "the rest": 4}, "shares_of_the_lowest_empty_state_percent": {"Se 4p": 34, "As 4p": 28, "Tl 6p": 13, "P 3p": 8, "the rest": 16}}, "ground_state": {"method": "r²SCAN+rVV10", "program": "our DFT code", "energy_above_hull_meV_per_atom": 0, "magnetic_order": "none"}, "notes_on_the_results": {"notes": ["Part of Tl 6p lies far down, among the s bands, which pull its lower mark down to −13.9 eV, and can pull its centre too, which comes out at −3.98 eV, so neither is given as a value.", "Part of As 4p lies far down, among the s bands, which pull its lower mark down to −10.6 eV, and can pull its centre too, which comes out at −4.15 eV, so neither is given as a value.", "Part of P 3p lies far down, among the s bands, which pull its lower mark down to −13.4 eV, and can pull its centre too, which comes out at −6.49 eV, so neither is given as a value."]}, "run_times": {"this_property": ["Our DFT code, r²SCAN+rVV10 single point with density of states (20 atoms, 48 k-points, 336-point k-mesh for the density of states): 2.6 min on 16 vCPUs (Intel Xeon)."]}}